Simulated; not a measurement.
{"solid": "WB", "about": "A crystal that was tested as a rival to conductors in their atomic layer deposition. It may be unstable, or no solid at these temperatures. It was relaxed from 2 structures of databases, of which the lowest goes on, with no shaking. No other forms were searched, so this needn't be the lowest or the usual one.", "method": "Plane-wave PAW DFT, with no Hubbard U or spin–orbit coupling. rev-vdW-DF2 made the structures, and the other functionals are single points on those. Each energy had a search for lower electronic states, and is extrapolated to no smearing. optB88-vdW is close kin to rev-vdW-DF2, so their agreement shows little, and RPBE has no dispersion, which leaves layered and molecular crystals strained or unbound. Every functional's thermal terms come from rev-vdW-DF2's harmonic phonons (by phonopy), at a fixed volume, with no electronic, magnetic or configurational entropy. Melting, sublimation and other changes of phase are ignored.", "lab_check": "This sort of solid hasn't been checked against measurements here.", "formation_in_eV_an_atom": {"from": "solid W and α-boron", "static_energy": {"rev-vdW-DF2": -0.363, "r²SCAN+rVV10": -0.389, "optB88-vdW": -0.306, "RPBE": -0.362}, "agreement_on_that": "The methods agree on the sign, and range over 0.08 eV an atom, or 23% of their mean.", "enthalpy_at_298_K": {"rev-vdW-DF2": -0.375, "r²SCAN+rVV10": -0.401, "optB88-vdW": -0.317, "RPBE": -0.374}, "free_energy_at_200_°C": {"rev-vdW-DF2": -0.381, "r²SCAN+rVV10": -0.407, "optB88-vdW": -0.323, "RPBE": -0.38}, "free_energy_at_300_°C": {"rev-vdW-DF2": -0.383, "r²SCAN+rVV10": -0.409, "optB88-vdW": -0.325, "RPBE": -0.382}, "free_energy_at_400_°C": {"rev-vdW-DF2": -0.385, "r²SCAN+rVV10": -0.411, "optB88-vdW": -0.328, "RPBE": -0.384}}, "in_rev-vdW-DF2": {"space_group": "I4_1/amd (141)", "volume_in_Å³_an_atom": 10.42, "shortest_distances_in_Å": {"B–B": 1.89, "B–W": 2.323, "W–W": 2.853}, "structure": {"cell": {"a_Å": 3.136, "b_Å": 3.136, "c_Å": 8.761, "alpha": 100.309, "beta": 79.691, "gamma": 90.0}, "fractional_positions": "B 0.4061 0.0939 0.1877; B 0.6561 0.3439 0.6877; B 0.3439 0.6561 0.3123; B 0.0939 0.4061 0.8123; W 0.5530 0.9470 0.8940; W 0.8030 0.1970 0.3940; W 0.1970 0.8030 0.6060; W 0.9470 0.5530 0.1060"}, "other_forms": [{"space_group": "Cmcm (63)", "higher_by_eV_an_atom": 0.013}], "phonons": {"atoms_in_the_supercell": 64, "highest_in_cm⁻¹_with_no_LO–TO_splitting": 656, "zero_point_energy_in_eV_an_atom": 0.066, "entropy_at_298_K_in_J/K_a_mole_of_formula_units": 41.1}}, "run_times": ["rev-vdW-DF2 relaxation of a crystal, 2 runs (4 to 8 atoms): 9 to 13 s each on 16 vCPUs (AMD EPYC).", "rev-vdW-DF2 single point, with a search for lower electronic states, 2 runs (4 to 8 atoms): 12 to 19 s each on 16 vCPUs (AMD EPYC).", "r²SCAN+rVV10 single point, with a search for lower electronic states (8 atoms): 31 s on 16 vCPUs (AMD EPYC).", "optB88-vdW single point, with a search for lower electronic states (8 atoms): 21 s on 16 vCPUs (AMD EPYC).", "RPBE single point, with a search for lower electronic states (8 atoms): 17 s on 16 vCPUs (AMD EPYC).", "rev-vdW-DF2 forces for phonopy's finite displacements, in the DFT code (64 atoms): 140 s on 16 vCPUs (AMD EPYC)."]}